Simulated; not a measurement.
{"reaction": "MoH2F4 + BH3 → MoH3F3 + BH2F", "what": "Exchange of ligands in the gas: F on Mo changes places with H on the B of BH3.", "about": "One reaction of two uncharged molecules in the gas. The first is a precursor for atomic layer or chemical vapour deposition, a fragment of one or the product of its earlier exchanges, and the other a co-reactant, etchant, by-product or radical that it may meet. Such reactions run where doses overlap, and are only analogues of those on a surface. The reaction was listed by rule, so the same pair may react faster in another way, and its molecules may never have been made. Each is taken as a monomer, though some, such as BH3 and many of Al's, dimerise. Formulas show which atoms are joined, and no multiple bonds.", "method": {"program": "PySCF 2.15.1, in Gaussian basis sets with density fitting. Elements beyond Kr have scalar-relativistic core potentials, and lighter ones no relativity.", "search": "The learned potential OrbMol-v2 searched each molecule's shapes, conformers and spins. It sought the path from random guesses with the bonds half made, and by drawing the free molecules together, and followed each saddle down on both sides. Isomers of one complex are taken to interconvert freely.", "structures": "The lowest few forms of each molecule and the lowest path's saddles were relaxed in ωB97X-D3(BJ), in def2-TZVP with def2-SVP on C and H. So were that path's intermediates, and the reactants' complex and the deepest one where the potential binds them by over 34 kJ/mol, in one whole spin. That functional also gave the harmonic vibrations (by finite differences), the dipoles, the Mayer bond orders and the Hirshfeld charges, whose free atoms are spherical, spin-restricted Hartree–Fock ones."}, "no_result": "No minimum was found in which MoH3F3 stays as it's written. In ωB97X-D3(BJ) the lowest of its 3 starts relaxed to a form in which a new H–H bond has formed. So no path was sought.", "run_times": ["search over shapes, conformers and spins, with the learned potential OrbMol-v2, 4 runs (4 to 7 atoms): 12 to 19 s each on 4 vCPUs (AMD EPYC).", "ωB97X-D3(BJ) relaxations and vibrations, and single points in four functionals, in PySCF, 3 runs (7 atoms): 213 to 799 s each on 8 vCPUs (AMD EPYC).", "search for forms with the ligands in other places, with the learned potential OrbMol-v2 (7 atoms): 39 s on 4 vCPUs (AMD EPYC).", "ωB97X-D3(BJ) relaxations and vibrations, and single points in four functionals, in PySCF, 2 runs (4 atoms): 14 to 30 s each on 4 vCPUs (AMD EPYC)."]}